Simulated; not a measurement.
{"property": "cleavage", "host": "PbTe", "host_structure": "rock-salt", "plane": "(1 1 1)", "series": ["The cleavage of rock-salt PbTe", "The cleavage of rock-salt crystals on (1 1 1)"], "definition": "The work of separation is the energy to part the crystal at a cut, per unit area, and so is the sum of the two new faces' energies. The rigid one moves the two sides apart with no atom relaxed, and the traction is its slope with the opening. The cut is the one with the lowest relaxed work that was found in the plane's own cell, and the lowest work also counts any wider cell that was searched. Griffith's toughness is the stress intensity at which a sharp mode-I crack on this plane releases the lowest work, by anisotropic elasticity in plane strain. It is given as a range over the directions of the crack's front. It leaves out lattice trapping and plastic flow, so a ductile metal's real toughness is far higher. The z axis is the plane's normal, so a slab's upper face is (1 1 1).", "method": "r²SCAN in VASP 6.6.1 (a patched build), on 10 atoms that are 18.9 Å thick, in a cell of 4.62 × 4.62 Å at 60°, with about 12.5 Å of vacuum once they're apart. The learned potential PET-MAD ranked 1 cut of the plane's own cell, and searched the lowest for other forms, in 58 relaxations from shakes and bursts of heat. It searched 1 doubled cell and the 2×2 one likewise, for reconstructions and stepped cuts, in 2746 more. r²SCAN then relaxed the starts that are listed, and every value and structure here is DFT's. No atom was added or removed, and a reconstruction of a longer period would be missed. Proposed forms in which a layer peels off were left out, since in a metastable crystal they begin another phase. So were clean faces on which the search's heat or hard shakes had put an atom on another element's site, or sunk one metal below another, which takes diffusion. The slab's middle, with 2 of its atoms, was held as in the crystal. The rest was relaxed on 25 k-points, and the energy is on 64 k-points, with Gaussian smearing of 0.1 eV and, where its faces differ, a dipole correction. A relaxation had that only if the slab has a gap and its two vacuum levels differ by over 1 eV. The closed cell has the same points in the plane, and its cut was opened by lengthening its third vector, with fewer points along that as it opens. All values are from plane waves to 600 eV and the PAW datasets Pb_d_GW and Te (but Pb_d in HSE06 and Te_GW in HSE06). Stresses were corrected for the basis's Pulay stress. Moments, parallel on each face, were tried on the atoms that lose bonds, in the rigid cut and in any low slab with a gap under 0.6 eV. A magnetic state is given if it's over 4 meV lower, so where moments are just setting in, a traction can be too high by a few per cent of the peak. PBEsol and r²SCAN+rVV10 repeated the key energies, and the traction at r²SCAN's peak, as single points on its structures, strained to their own lattices, but for r²SCAN+rVV10, which is on r²SCAN's. HSE06 repeated the relaxed work on the unstrained structures and 12 k-points, with r²SCAN's change to the finer mesh added. The other functionals had the starting moments of r²SCAN's magnetic states, and tried no others. Bader's charges are from critic2. Neighbours are listed out to 3.99 Å, or to 1.22 times the nearest one's distance if that is more, and gaps are those on the k-mesh. There is no spin–orbit coupling, zero-point motion or temperature.", "known_errors": "On the cases calculated so far, the main method missed its check against published measurements, most of them taken from abstracts or at second hand: Griffith's toughness was off by 31% (0.18 MPa√m) at the median of 37 measured planes of brittle crystals, and too low in 25, and the order was right in 92% of the pairs whose measurements differ by over 30%. The plane of lowest toughness was one that is seen to cleave most readily in 36 of 47 crystals. In a sample of planes, a finer k-mesh or a thicker slab moved the work by under 1%, but by 3% where a face reconstructs deeply. Single points in a second code, our DFT code, on the same structures gave most works within 2%, and all within about 4%. With dispersion a slab still attracts its images: twice the vacuum raised such functionals' works by up to 0.013 J/m², which is 3% of a layered crystal's. A harder search of the wider cells was then added wherever a wider form competes, except in metallic elements, but such a plane may have a still lower one. The traction is that of the cut of the lowest rigid work, and on the learned potential another cut's peak is over 10% lower in 4% of planes.", "doubts": ["Some of these results are doubtful; see the notes after them."], "rigid_work_of_separation_J_per_m2": {"r2SCAN": 2.12, "PBEsol": 2.02, "r2SCAN+rVV10": 2.37}, "relaxed_work_of_separation_J_per_m2": {"r2SCAN": 1.395, "PBEsol": 1.493, "r2SCAN+rVV10": 1.715, "HSE06": 1.427}, "relaxed_work_of_separation_in_a_wider_cell_J_per_m2": {"r2SCAN": 0.667, "PBEsol": 0.782, "r2SCAN+rVV10": 0.936, "HSE06": 0.594}, "agreement_on_the_lowest_work": "The methods span 0.342 J/m², or 46% of their mean size.", "peak_traction_GPa": {"r2SCAN": 9.99, "PBEsol": 9.96, "r2SCAN+rVV10": 10.6}, "agreement_on_the_traction": "The methods span 0.64 GPa, or 6% of their mean size.", "opening_at_the_peak_r2SCAN_ang": 0.97, "Griffith_toughness_r2SCAN_MPa_sqrt_m": [0.204, 0.206], "stiffness_along_the_normal_r2SCAN_GPa": 63, "cut": {"bonds_broken_in_the_cell": "3 Pb–Te of 3.27 Å", "outermost_atoms": "1 Te on the upper face and 1 Pb on the lower", "gap_between_its_atomic_planes_ang": 1.89, "bonds_broken_per_nm2": 16.2, "rigid_work_per_broken_bond_r2SCAN_eV": 0.82}, "perfect_crystal_r2SCAN": {"space_group": "Fm-3m (225)", "conventional_cell_to_which_the_indices_refer": {"a_ang": 6.535}, "gap_eV": 1.09, "atoms": [{"element": "Pb", "neighbours_ang": "6 Te at 3.268", "bader_charge_e": 0.77}, {"element": "Te", "neighbours_ang": "6 Pb at 3.268", "bader_charge_e": -0.77}]}, "rigid_opening_r2SCAN": {"columns": ["opening_ang", "energy_J_per_m2", "traction_GPa", "gap_eV", "largest_moment_muB"], "rows": ["0 | 0.0 | -0.01 | 1.09 | –", "0.15 | 0.024 | 3.16 | 1.06 | –", "0.3 | 0.091 | 5.65 | 1.02 | –", "0.45 | 0.191 | 7.54 | 0.96 | –", "0.6 | 0.315 | 8.83 | 0.89 | –", "0.8 | 0.502 | 9.77 | 0.75 | –", "0.97 | 0.67 | 9.99 | 0.55 | –", "1.05 | 0.75 | 9.95 | 0.46 | –", "1.4 | 1.085 | 8.89 | 0.11 | –", "1.9 | 1.467 | 6.08 | 0.0 | –", "2.6 | 1.773 | 2.92 | 0.0 | –", "3.6 | 1.95 | 1.01 | 0.0 | 0.16", "apart | 2.121 | – | 0.0 | 0.24"]}, "starts_on_the_coarser_mesh_r2SCAN": [{"start": "the rigid cut", "work_J_per_m2": 1.4, "ended": "as the one given"}, {"start": "a shake of the best", "work_J_per_m2": 1.39}, {"start": "the potential's lowest", "cells": 2, "cut": "another, which is stepped", "work_J_per_m2": 0.67, "ended": "as the one given"}, {"start": "the potential's lowest", "cells": 2, "cut": "another, which is stepped", "work_J_per_m2": 0.83}, {"start": "the potential's lowest", "cells": 4, "work_J_per_m2": 1.33}, {"start": "a shake of the best", "cells": 2, "cut": "another, which is stepped", "work_J_per_m2": 0.67}], "relaxed_slab_r2SCAN": {"slab_gap_eV": 0.0, "work_function_eV": {"upper_face": 5.75, "lower_face": 3.08}, "outermost_atoms_of_the_upper_face": [{"element": "Te", "depth_ang": 0.0, "moved_outwards_ang": 0.25, "moved_sideways_ang": 0.0, "neighbours_ang": "3 Pb at 3.060", "bader_charge_e": -0.48}, {"element": "Pb", "depth_ang": 1.5, "moved_outwards_ang": 0.64, "moved_sideways_ang": 0.0, "neighbours_ang": "3 Te at 3.060, 3 Te at 3.608", "bader_charge_e": 0.68}], "outermost_atoms_of_the_lower_face": [{"element": "Pb", "depth_ang": 0.0, "moved_outwards_ang": 0.28, "moved_sideways_ang": 0.0, "neighbours_ang": "3 Te at 3.074", "bader_charge_e": 0.46}, {"element": "Te", "depth_ang": 1.53, "moved_outwards_ang": 0.64, "moved_sideways_ang": 0.0, "neighbours_ang": "3 Pb at 3.074, 3 Pb at 3.581", "bader_charge_e": -0.66}], "structure": {"cell_ang": [[4.621, 0.0, 0.0], [2.311, 4.002, 0.0], [0.0, 0.0, 29.5]], "atoms_ang": ["Pb 2.311 1.334 5.965", "Te 0.000 0.000 7.491", "Pb 4.621 2.668 9.880", "Te 2.311 1.334 11.454", "Pb 6.932 4.002 13.796", "Te 4.621 2.668 15.683", "Pb 9.242 5.336 17.973", "Te 6.932 4.002 19.548", "Pb 11.553 6.670 21.977", "Te 9.242 5.336 23.476"]}}, "slab_in_the_wider_cell_r2SCAN": {"cell": "4.62 × 8.00 Å", "sort": "a stepped cut, which shares the atoms otherwise between the sides", "slab_gap_eV": 1.05, "ionisation_energy_of_the_highest_filled_level_which_may_be_a_surface_state_eV": 4.3, "outermost_atoms_of_either_face": [{"element": "Pb", "depth_ang": 0.0, "neighbours_ang": "1 Te at 2.956, 2 Te at 3.065", "bader_charge_e": 0.62}, {"element": "Te", "depth_ang": 1.4, "neighbours_ang": "2 Pb at 3.065, 1 Pb at 3.266, 2 Pb at 3.394", "bader_charge_e": -0.7}, {"element": "Te", "depth_ang": 1.46, "neighbours_ang": "1 Pb at 2.956, 2 Pb at 3.150, 1 Pb at 3.406", "bader_charge_e": -0.68}], "structure": {"cell_ang": [[4.621, 0.0, 0.0], [0.0, 8.004, 0.0], [0.0, 0.0, 31.4]], "atoms_ang": ["Pb -2.311 1.447 6.665", "Pb -2.311 6.722 10.195", "Te 0.000 0.000 8.066", "Te 2.310 4.017 8.126", "Pb -4.621 2.739 9.844", "Pb -4.621 8.005 13.796", "Te -2.311 1.315 11.942", "Te 0.000 5.348 11.888", "Pb -6.932 4.003 13.796", "Pb -6.932 9.339 17.570", "Te -4.621 2.669 15.683", "Te -2.311 6.671 15.683", "Pb -9.243 5.337 17.570", "Pb -9.243 10.602 21.522", "Te -6.932 4.022 19.424", "Te -4.621 7.993 19.478", "Pb -11.553 6.619 21.171", "Pb -11.553 11.894 24.701", "Te -9.243 5.337 23.300", "Te -6.932 9.324 23.240"]}}, "notes_on_the_results": {"doubts": ["From either of two starts, a single point for PBEsol's value kept under half the moments of the state that it repeats, so it may be another magnetic state's.", "The narrow slab's relaxation reaches its held middle, whose bonds changed by up to 8.6% and whose forces reach 1.1 eV/Å. So a thicker slab may give a lower work.", "The narrow slab relaxed without the dipole correction, though its faces' levels differ by 2.7 eV. With it its ions would move a little, and those levels with them.", "The cut's two faces differ, and charge or a field can pass between them through so thin a slab. The work may then depend on its thickness. The rigid cut has no gap, as is usual for a polar cut, whose work may be much lower with a stepped cut in a larger cell than was searched."]}, "run_times": ["r²SCAN relaxation of the crystal, in VASP (2 atoms): 177 s on 16 vCPUs (AMD EPYC).", "a search of cuts and their faces on the learned potential PET-MAD (10 atoms): 111 s on 16 vCPUs (AMD EPYC).", "r²SCAN relaxation of a slab, in VASP, 4 runs (10 to 20 atoms): 639 to 1,069 s each on 16 vCPUs (AMD EPYC, Intel Xeon).", "r²SCAN trial of moments, in VASP (10 atoms): 367 s on 16 vCPUs (AMD EPYC).", "r²SCAN relaxation of a slab, from a shake, in VASP, 2 runs (10 to 20 atoms): 849 to 1,541 s each on 16 vCPUs (AMD EPYC).", "r²SCAN single point of the closed cell, in VASP, 2 runs (10 atoms): 68 to 124 s each on 16 vCPUs (AMD EPYC).", "r²SCAN single point of a slab, in VASP, 7 runs (10 to 20 atoms): 114 to 1,635 s each on 16 vCPUs (AMD EPYC, Intel Xeon).", "r²SCAN single point of a partly opened cut, in VASP, 11 runs (10 atoms): 206 to 635 s each on 16 vCPUs (AMD EPYC, Intel Xeon).", "PBEsol relaxation of the crystal, in VASP (2 atoms): 54 s on 16 vCPUs (AMD EPYC).", "PBEsol single point of the closed cell, in VASP (10 atoms): 63 s on 16 vCPUs (AMD EPYC).", "PBEsol single point of a slab, in VASP, 5 runs (10 to 20 atoms): 107 to 846 s each on 16 vCPUs (AMD EPYC, Intel Xeon).", "PBEsol single point of a partly opened cut, in VASP (10 atoms): 102 s on 16 vCPUs (AMD EPYC).", "r²SCAN+rVV10 single point of the closed cell, in VASP (10 atoms): 122 s on 16 vCPUs (Intel Xeon).", "r²SCAN+rVV10 single point of a slab, in VASP, 4 runs (10 to 20 atoms): 239 to 1,363 s each on 16 vCPUs (AMD EPYC, Intel Xeon).", "r²SCAN+rVV10 single point of a partly opened cut, in VASP (10 atoms): 444 s on 16 vCPUs (AMD EPYC).", "HSE06 single point of the closed cell, in VASP (10 atoms): 247 s on 32 vCPUs (Intel Xeon).", "HSE06 single point of a slab, in VASP, 3 runs (10 to 20 atoms): 492 to 2,033 s each on 32 vCPUs (AMD EPYC, Intel Xeon).", "a search of faces in a wider cell on the learned potential PET-MAD, 4 runs (20 to 40 atoms): 417 to 3,218 s each on 16 vCPUs (AMD EPYC).", "r²SCAN relaxation of a slab, in VASP, 2 runs (40 atoms): 3,082 to 11,604 s each on 32 vCPUs (AMD EPYC).", "r²SCAN trial of moments, in VASP, 2 runs (40 atoms): 3,132 to 8,164 s each on 32 vCPUs (AMD EPYC, Intel Xeon).", "r²SCAN phonons and stiffness of the unstrained crystal, in VASP (32 atoms): 3,332 s on 32 vCPUs (Intel Xeon)."]}